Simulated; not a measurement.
{"material": "P4/mbm Mo₃B₂(110) on P-3m1 HfS₂(0001)", "family": "metals on semiconductors and insulators", "design": {"substrate": "HfS2", "film": "Mo3B2", "fit": 1}, "method": "One abrupt interface between two stoichiometric slabs in vacuum, at 0 K, with the film strained to the substrate. Indices are on the axes of each space group's standard setting. Each crystal was relaxed beforehand in r²SCAN+rVV10 in VASP. The learned potential PET-MAD ranked its faces and endings, and with D3 chose the arrangement, and but for magnetic metals and some other magnets set the film's thinning and inner displacements and each slab's far face, which DFT holds as they are. r²SCAN+rVV10 in our DFT code (PAW, 480 eV, dipole correction) relaxed up to 6 Å on each side of the interface, and the same atoms of each slab alone, for up to three pairs of endings. The values are those of the pair with the highest work of separation less the cost of its two cuts, which is the potential's less what the bare slabs gain in DFT. Band edges are those of the unstrained bulk crystals in HSE06, plus any spin–orbit shift from r²SCAN in VASP, lined up by the atoms' potentials in each slab's middle, and followed to the interface along any field there.", "check_against_measurements": {"summary": "The barriers were compared with published measurements on 249 pairs, whatever face was measured and with a pair's two barriers related by its measured gap, and were 0.45 eV off for electrons and 0.53 for holes (root mean square), with the largest misses on wide gaps. Their differences between two substrates under one metal beat predicting none, though for electrons only narrowly without the gaps of over 5 eV, but those between two metals on one substrate didn't: they were 0.44 eV off against 0.38, though 70% of those measured at 0.2 eV or more had the right sign. The works were compared with those of 62 pairs, mostly from liquid drops on ceramics or glass and then raised by 28% (the median by which the solid metals' calculated surface energies exceed their liquids' measured surface tensions), and were 0.76 J/m² too high on average, most of all on nitrides, SiC and diamond, and their differences were worse than predicting none (1.04 against 0.54 J/m²). The dipole is unchecked. Where two metals' barriers were calculated to differ by 0.65 eV or more, the measured difference was typically a third of that, so a ranking of metals is the calculation's, and may not hold in real contacts. The 25 electron barriers that were calculated at 0.6 eV or less, with 1.5 eV or more for holes, were 0.5 eV too low on average. About a fifth of the library was added after this comparison: most of its magnets, ordered alloys and semimetals, every crystal of over 24 atoms, and those with Pr, Nd or a noble gas. Eleven electron barriers with those metals, seven of them Cr's, were then 0.77 eV off, or 0.43 without Cr on BN, which was 2.2 eV too low. Three more were stopped unfinished.", "properties": {"electron barrier": {"bar": "missed, with an error in a change of substrate of 0.63 eV, against a bar of 0.40 and 1.31 for predicting no change", "least_change_taken_as_resolved": "0.65 eV"}, "hole barrier": {"bar": "missed, with an error in a change of substrate of 0.80 eV, against a bar of 0.40 and 1.71 for predicting no change", "least_change_taken_as_resolved": "0.8 eV"}}, "failed": {"a barrier's change between two metals on one substrate": "an error of 0.44 eV, against a bar of 0.40 and 0.38 for predicting no change", "work of separation": "an error in a change of 1.04 J/m², against a bar of 0.45 and 0.54 for predicting no change"}}, "known_limit": "Against measurements of liquid metals on crystals with a gap, this method's works of separation did worse than predicting no change. They are those of ideal, clean faces, and can be many times the measured ones, above all on diamond, SiC and nitrides.", "warnings": ["Nothing tests how far the two crystals would react in time, or whether this interface could be grown. Other faces, endings or oxygen contents can give very different values."], "caution": "Some of these results are doubtful; see the notes after them.", "substrate": {"formula": "HfS2", "space_group": "P-3m1", "lattice_lengths_A": [3.63, 3.63, 5.885], "face": "(0001)", "cells_in_the_ending": 1, "outer_planes_before_relaxing": "S, Hf at 1.4 Å, S at 2.9 Å", "on_the_relaxed_bare_face": "each element's outermost atom lies at a depth of 0.0 Å for S and 1.4 Å for Hf", "hse06_gap_eV": 1.85, "r2scan_rvv10_gap_without_spin_orbit_coupling_eV": 1.33, "spin_orbit_coupling_included": true, "bare_ionisation_energy_eV": 6.81, "bare_electron_affinity_eV": 4.96}, "film": {"formula": "Mo3B2", "space_group": "P4/mbm", "lattice_lengths_A": [6.01, 6.01, 3.142], "face": "(110)", "cells_in_the_ending": 1, "outer_planes_before_relaxing": "Mo, Mo₂ at 0.7 Å, Mo at 1.3 Å, B at 1.8 Å", "on_the_relaxed_bare_face": "each element's outermost atom lies at a depth of 0.0 Å for Mo and 1.6 Å for B", "note": "The lattice lengths are the unstrained crystal's, and the bare levels the strained film's.", "bare_work_function_eV": 4.91}, "fit": "4 cells of Mo₃B₂(110) on 9 of HfS₂(0001), with [001] along [1-100], in 102.7 Å² and 228 atoms; the film is strained by +0.0% and −3.9% in the plane and +1.7% along its normal", "values": {"electron_barrier_eV": 0.22, "hole_barrier_eV": 1.63, "work_of_separation_J_per_m2": 1.61, "shortest_distance_across_A": 2.41, "interface_dipole_eV": -0.27}, "standard_errors": {"electron_barrier_eV": 0.2, "hole_barrier_eV": 0.2, "interface_dipole_eV": 0.2}, "definitions": {"electron_barrier_eV": "The substrate's conduction edge less the Fermi level.", "hole_barrier_eV": "The Fermi level less the substrate's valence edge.", "work_of_separation_J_per_m2": "The energy to part the interface into two relaxed slabs, with the film still strained.", "shortest_distance_across_A": "The shortest distance between an atom of the substrate and one of the film.", "interface_dipole_eV": "How far joining raises the film's levels against the substrate's, from where a common vacuum level puts them.", "standard_errors": "Rough allowances for tied endings, a field in a slab, charge in r²SCAN's bands or a semimetal's gap on the k-mesh. They aren't statistical, and leave out the method's own error."}, "search": ["the learned potential PET-MAD, with D3's dispersion, relaxed 30 placings of 3 pairs of endings, and has a work of separation of 1.82 J/m² for this one", "HfS₂ ends, before relaxing and in one cell of its face, in S, Hf at 1.4 Å, S at 2.9 Å", "Mo₃B₂ ends, before relaxing and in one cell of its face, in Mo, Mo₂ at 0.7 Å, Mo at 1.3 Å, B at 1.8 Å"], "other_endings": ["in the same DFT with Mo₃B₂ ending in B, Mo at 0.5 Å, Mo₂ at 1.2 Å, Mo at 1.8 Å, which ranks 0.39 J/m² behind: electron barrier 0.23 eV, hole barrier 1.62 eV, dipole −0.03 eV and work of separation 1.51 J/m², with a bare work function of 5.15 eV for Mo₃B₂ and B–S nearest across (its joined cell's furthest atom, of Hf, moved 0.61 Å; less sure, for charge in r²SCAN's own bands)", "in the same DFT with Mo₃B₂ ending in B, Mo₂B₂ at 1.0 Å, B at 1.9 Å, Mo at 2.4 Å, which ranks 0.94 J/m² behind: electron barrier 0.23 eV, hole barrier 1.62 eV, dipole −0.17 eV and work of separation 0.68 J/m², with a bare work function of 5.02 eV for Mo₃B₂ and Mo–S nearest across (its joined cell's furthest atom, of B, moved 0.31 Å; less sure, for charge in r²SCAN's own bands)"], "bonding": "shortest distance across 2.41 Å (Mo–S, the film's atom first); contacts within 1.17 times their covalent radii and 0.7 Å of both atoms' shortest: Mo–S 15.6 per nm² at 2.41–2.76 Å, Mo–Hf 1.9 per nm² at 3.18 Å", "structure": {"cell_A": [[0.0, 6.287, 0.0], [-16.334, -3.144, 0.0], [0.0, 0.0, 48.0]], "symbols": "S Hf S S Hf S S Hf S S Hf S S Hf S S Hf S S Hf S S Hf S S Hf S S Hf S S Hf S S Hf S S Hf S S Hf S S Hf S S Hf S S Hf S S Hf S S Hf S S Hf S S Hf S S Hf S S Hf S S Hf S S Hf S S Hf S S Hf S S Hf S S Hf S S Hf S S Hf S S Hf S S Hf S S Hf S S Hf S S Hf S B Mo Mo B B B Mo Mo Mo Mo B Mo Mo B B B Mo Mo Mo Mo B Mo Mo B B B Mo Mo Mo Mo B Mo Mo B B B Mo Mo Mo Mo B Mo Mo B B B Mo Mo Mo Mo B Mo Mo B B B Mo Mo Mo Mo B Mo Mo B B B Mo Mo Mo Mo B Mo Mo B B B Mo Mo Mo Mo B Mo Mo B B B Mo Mo Mo Mo B Mo Mo B B B Mo Mo Mo Mo B Mo Mo B B B Mo Mo Mo Mo B Mo Mo B B B Mo Mo Mo Mo", "substrate_atoms": 108, "positions_from_the_learned_potential_A": [[-12.71, 1.04, 6.87], [-14.52, -0.01, 8.31], [-14.52, 2.09, 9.74], [-12.7, 1.05, 12.75], [-14.52, -0.0, 14.19], [-14.52, 2.1, 15.62], [-12.7, 1.05, 18.64], [-14.52, -0.0, 20.07], [-14.52, 2.1, 21.51], [-12.61, 1.09, 24.31], [-14.52, 0.11, 25.61], [-14.51, 2.1, 27.21], [-9.08, 1.04, 6.87], [-10.89, -0.01, 8.31], [-10.89, 2.09, 9.74], [-9.07, 1.05, 12.75], [-10.89, -0.0, 14.19], [-10.89, 2.1, 15.62], [-9.07, 1.05, 18.64], [-10.89, -0.0, 20.07], [-10.89, 2.1, 21.51], [-9.07, 1.1, 24.6], [-10.95, 0.02, 25.86], [-11.21, 2.14, 27.43], [-10.89, 4.18, 6.87], [-12.71, 3.13, 8.31], [-12.71, -1.06, 9.74], [-10.89, -2.1, 12.75], [-12.7, 3.14, 14.19], [-12.7, -1.05, 15.62], [-10.89, -2.1, 18.64], [-12.7, 3.14, 20.07], [-12.7, -1.05, 21.51], [-10.76, 4.18, 24.56], [-12.79, 3.2, 25.67], [-12.88, -1.02, 27.19], [-5.45, 1.04, 6.87], [-7.27, -0.01, 8.31], [-7.26, 2.09, 9.74], [-5.44, 1.05, 12.75], [-7.26, -0.0, 14.19], [-7.26, 2.1, 15.62], [-5.44, 1.05, 18.64], [-7.26, -0.0, 20.07], [-7.26, 2.1, 21.51], [-5.36, 0.99, 24.6], [-7.22, -0.01, 25.9], [-7.13, 2.01, 27.46], [-7.26, 4.18, 6.87], [-9.08, 3.13, 8.31], [-9.08, -1.06, 9.74], [-7.26, 4.19, 12.75], [-9.07, 3.14, 14.19], [-9.07, -1.05, 15.62], [-7.26, 4.19, 18.64], [-9.07, 3.14, 20.07], [-9.07, -1.05, 21.51], [-7.33, 4.13, 24.61], [-9.09, 3.08, 26.21], [-9.18, -0.95, 27.48], [-1.82, 1.04, 6.87], [-3.64, -0.01, 8.31], [-3.63, 2.09, 9.74], [-1.81, 1.05, 12.75], [-3.63, -0.0, 14.19], [-3.63, 2.1, 15.62], [-1.81, 1.05, 18.64], [-3.63, -0.0, 20.07], [-3.63, 2.1, 21.51], [-1.93, 1.04, 24.55], [-3.6, -0.06, 26.19], [-3.51, 2.19, 27.49], [-3.63, 4.18, 6.87], [-5.45, 3.13, 8.31], [-5.45, 5.23, 9.74], [-3.63, 4.19, 12.75], [-5.44, 3.14, 14.19], [-5.44, 5.24, 15.62], [-3.63, 4.19, 18.64], [-5.44, 3.14, 20.07], [-5.44, 5.24, 21.51], [-3.62, 4.25, 24.59], [-5.46, 3.13, 25.9], [-5.54, 5.16, 27.46], [-14.52, -2.1, 6.87], [-0.01, 6.27, 8.31], [-0.0, 2.09, 9.74], [-14.52, -2.1, 12.75], [0.0, 0.0, 14.19], [-16.33, -1.05, 15.62], [-14.52, -2.1, 18.64], [0.0, 0.0, 20.07], [-16.33, -1.05, 21.51], [-14.51, -2.05, 24.23], [-16.24, -3.09, 25.67], [-16.15, -1.02, 27.19], [-0.0, 4.18, 6.87], [-1.82, 3.13, 8.31], [-1.82, 5.23, 9.74], [-0.0, 4.19, 12.75], [-1.81, 3.14, 14.19], [-1.81, 5.24, 15.62], [-0.0, 4.19, 18.64], [-1.81, 3.14, 20.07], [-1.81, 5.24, 21.51], [-0.08, 4.23, 24.31], [-1.74, 3.16, 25.86], [-1.49, 5.28, 27.42], [-10.43, -0.97, 41.13], [-9.0, 3.74, 40.41], [-11.86, 3.74, 40.42], [-7.22, -0.97, 40.31], [-5.47, -0.97, 40.32], [-10.43, -0.97, 39.4], [-6.34, 3.74, 38.94], [-12.46, -0.97, 38.26], [-8.39, -0.97, 38.26], [-10.43, 3.75, 37.62], [-6.34, -0.97, 37.07], [-4.93, 3.75, 36.11], [-7.75, 3.74, 36.11], [-11.34, -0.97, 36.11], [-9.51, -0.97, 36.11], [-6.34, -0.97, 35.14], [-10.42, 3.75, 34.62], [-8.39, -0.97, 33.97], [-12.47, -0.97, 33.95], [-6.34, 3.75, 33.38], [-10.43, -0.97, 32.75], [-9.01, 3.75, 31.8], [-11.84, 3.74, 31.74], [-7.27, -0.97, 31.91], [-5.39, -0.97, 31.88], [-10.42, -0.98, 30.81], [-6.35, 3.74, 30.59], [-12.53, -0.98, 29.58], [-8.24, -0.96, 29.71], [-10.31, 3.72, 29.14], [-2.26, 5.31, 41.13], [-0.83, 3.74, 40.41], [-3.69, 3.74, 40.42], [-15.39, 2.17, 40.31], [-13.63, 2.18, 40.32], [-2.26, 5.31, 39.4], [-14.51, 0.6, 38.94], [-4.29, 5.32, 38.26], [-0.22, 5.32, 38.26], [-2.26, 3.75, 37.62], [-14.51, 2.17, 37.07], [-13.1, 0.6, 36.11], [-15.92, 0.6, 36.11], [-3.18, 5.32, 36.11], [-1.34, 5.32, 36.11], [-14.51, 2.17, 35.14], [-2.26, 3.75, 34.62], [-0.21, 5.32, 33.95], [-4.29, 5.32, 33.97], [-14.51, 0.6, 33.32], [-2.25, 5.32, 32.75], [-0.84, 3.75, 31.74], [-3.68, 3.75, 31.79], [-15.43, 2.17, 31.81], [-13.59, 2.17, 31.81], [-2.28, 5.31, 30.81], [-14.51, 0.59, 30.47], [-4.43, 5.32, 29.6], [-0.15, 5.33, 29.58], [-2.32, 3.73, 29.16], [-10.43, 2.17, 41.13], [-9.0, 0.6, 40.41], [-11.86, 0.6, 40.42], [-7.22, 2.17, 40.31], [-5.47, 2.18, 40.32], [-10.43, 2.17, 39.4], [-6.34, 0.6, 38.94], [-12.46, 2.17, 38.26], [-8.39, 2.17, 38.26], [-10.43, 0.6, 37.62], [-6.34, 2.17, 37.07], [-4.93, 0.6, 36.11], [-7.75, 0.6, 36.11], [-11.34, 2.17, 36.11], [-9.51, 2.17, 36.11], [-6.34, 2.17, 35.14], [-10.42, 0.6, 34.62], [-8.39, 2.17, 33.97], [-12.47, 2.17, 33.95], [-6.34, 0.6, 33.37], [-10.43, 2.17, 32.75], [-9.01, 0.61, 31.79], [-11.84, 0.61, 31.74], [-7.29, 2.17, 31.88], [-5.42, 2.18, 31.9], [-10.41, 2.17, 30.81], [-6.34, 0.6, 30.59], [-12.53, 2.18, 29.59], [-8.25, 2.17, 29.6], [-10.37, 0.59, 29.16], [-2.26, 2.17, 41.13], [-0.83, 0.6, 40.41], [-3.69, 0.6, 40.42], [-15.39, -0.97, 40.31], [-13.63, -0.97, 40.32], [-2.26, 2.17, 39.4], [-14.51, -2.54, 38.94], [-4.29, 2.17, 38.26], [-0.22, 2.17, 38.26], [-2.26, 0.6, 37.62], [-14.51, -0.97, 37.07], [-13.1, 3.75, 36.11], [-15.92, -2.54, 36.11], [-3.18, 2.17, 36.11], [-1.34, 2.17, 36.11], [-14.51, -0.97, 35.14], [-2.26, 0.6, 34.62], [-0.22, 2.17, 33.94], [-4.29, 2.18, 33.97], [-14.51, -2.54, 33.32], [-2.25, 2.17, 32.75], [-0.84, 0.6, 31.74], [-3.67, 0.6, 31.8], [-15.44, -0.97, 31.81], [-13.57, -0.97, 31.81], [-2.26, 2.17, 30.81], [-14.51, -2.53, 30.48], [-4.44, 2.19, 29.71], [-0.16, 2.17, 29.58], [-2.38, 0.58, 29.15]], "relaxed_positions_A": [[-12.71, 1.04, 6.87], [-14.52, -0.01, 8.31], [-14.52, 2.09, 9.74], [-12.7, 1.05, 12.75], [-14.52, 0.0, 14.19], [-14.52, 2.1, 15.62], [-12.7, 1.05, 18.64], [-14.52, 0.0, 20.07], [-14.52, 2.1, 21.51], [-12.62, 1.06, 24.29], [-14.52, 0.11, 25.64], [-14.52, 2.08, 27.25], [-9.08, 1.04, 6.87], [-10.89, -0.01, 8.31], [-10.89, 2.09, 9.74], [-9.07, 1.05, 12.75], [-10.89, 0.0, 14.19], [-10.89, 2.1, 15.62], [-9.07, 1.05, 18.64], [-10.89, 0.0, 20.07], [-10.89, 2.1, 21.51], [-9.09, 1.12, 24.65], [-10.99, 0.01, 25.84], [-11.27, 2.09, 27.41], [-10.89, 4.18, 6.87], [-12.71, 3.13, 8.31], [-12.71, -1.06, 9.74], [-10.89, -2.1, 12.75], [-12.7, 3.14, 14.19], [-12.7, -1.05, 15.62], [-10.89, -2.1, 18.64], [-12.7, 3.14, 20.07], [-12.7, -1.05, 21.51], [-10.75, 4.15, 24.61], [-12.79, 3.19, 25.67], [-12.88, -1.06, 27.21], [-5.45, 1.04, 6.87], [-7.27, -0.01, 8.31], [-7.26, 2.09, 9.74], [-5.44, 1.05, 12.75], [-7.26, 0.0, 14.19], [-7.26, 2.1, 15.62], [-5.44, 1.05, 18.64], [-7.26, 0.0, 20.07], [-7.26, 2.1, 21.51], [-5.31, 0.95, 24.62], [-7.22, -0.04, 25.82], [-7.07, 1.96, 27.45], [-7.26, 4.18, 6.87], [-9.08, 3.13, 8.31], [-9.08, -1.06, 9.74], [-7.26, 4.19, 12.75], [-9.07, 3.14, 14.19], [-9.07, -1.05, 15.62], [-7.26, 4.19, 18.64], [-9.07, 3.14, 20.07], [-9.07, -1.05, 21.51], [-7.39, 4.09, 24.61], [-9.11, 3.04, 26.4], [-9.14, -0.88, 27.46], [-1.82, 1.04, 6.87], [-3.64, -0.01, 8.31], [-3.63, 2.09, 9.74], [-1.81, 1.05, 12.75], [-3.63, 0.0, 14.19], [-3.63, 2.1, 15.62], [-1.81, 1.05, 18.64], [-3.63, 0.0, 20.07], [-3.63, 2.1, 21.51], [-1.95, 1.0, 24.61], [-3.6, -0.1, 26.41], [-3.57, 2.27, 27.46], [-3.63, 4.18, 6.87], [-5.45, 3.13, 8.31], [-5.45, 5.23, 9.74], [-3.63, 4.19, 12.75], [-5.44, 3.14, 14.19], [-5.44, 5.24, 15.62], [-3.63, 4.19, 18.64], [-5.44, 3.14, 20.07], [-5.44, 5.24, 21.51], [-3.61, 4.27, 24.65], [-5.48, 3.11, 25.81], [-5.63, 5.09, 27.45], [-14.52, -2.1, 6.87], [-0.01, 6.27, 8.31], [-0.0, 2.09, 9.74], [-14.52, -2.1, 12.75], [0.0, 0.0, 14.19], [-16.33, -1.05, 15.62], [-14.52, -2.1, 18.64], [0.0, 0.0, 20.07], [-16.33, -1.05, 21.51], [-14.52, -2.05, 24.22], [-16.24, -3.1, 25.67], [-16.15, -1.06, 27.2], [-0.0, 4.18, 6.87], [-1.82, 3.13, 8.31], [-1.82, 5.23, 9.74], [0.0, 4.19, 12.75], [-1.81, 3.14, 14.19], [-1.81, 5.24, 15.62], [0.0, 4.19, 18.64], [-1.81, 3.14, 20.07], [-1.81, 5.24, 21.51], [-0.08, 4.21, 24.29], [-1.71, 3.15, 25.85], [-1.43, 5.24, 27.42], [-10.43, -0.96, 41.2], [-9.0, 3.75, 40.48], [-11.86, 3.75, 40.48], [-7.22, -0.96, 40.38], [-5.47, -0.96, 40.39], [-10.43, -0.96, 39.47], [-6.34, 3.76, 39.01], [-12.46, -0.96, 38.33], [-8.39, -0.96, 38.33], [-10.43, 3.76, 37.69], [-6.34, -0.96, 37.14], [-4.93, 3.76, 36.18], [-7.76, 3.76, 36.18], [-11.35, -0.96, 36.18], [-9.51, -0.96, 36.18], [-6.34, -0.96, 35.2], [-10.43, 3.76, 34.69], [-8.39, -0.96, 34.03], [-12.47, -0.96, 34.02], [-6.35, 3.76, 33.4], [-10.43, -0.96, 32.81], [-9.01, 3.75, 31.85], [-11.86, 3.76, 31.82], [-7.27, -0.96, 31.93], [-5.39, -0.96, 31.9], [-10.43, -0.96, 30.88], [-6.35, 3.75, 30.6], [-12.57, -0.97, 29.61], [-8.29, -0.94, 29.72], [-10.36, 3.72, 29.25], [-2.26, 5.33, 41.2], [-0.83, 3.75, 40.48], [-3.7, 3.75, 40.48], [-15.39, 2.18, 40.38], [-13.64, 2.19, 40.39], [-2.26, 5.33, 39.47], [-14.51, 0.61, 39.01], [-4.3, 5.33, 38.33], [-0.23, 5.33, 38.33], [-2.26, 3.76, 37.69], [-14.51, 2.19, 37.14], [-13.1, 0.62, 36.18], [-15.92, 0.61, 36.18], [-3.18, 5.33, 36.18], [-1.34, 5.33, 36.18], [-14.51, 2.19, 35.2], [-2.26, 3.76, 34.69], [-0.22, 5.33, 34.02], [-4.29, 5.33, 34.03], [-14.51, 0.62, 33.38], [-2.26, 5.33, 32.81], [-0.84, 3.77, 31.81], [-3.69, 3.76, 31.84], [-15.45, 2.19, 31.87], [-13.58, 2.19, 31.87], [-2.27, 5.33, 30.89], [-14.51, 0.61, 30.55], [-4.41, 5.35, 29.57], [-0.13, 5.34, 29.6], [-2.28, 3.76, 29.25], [-10.43, 2.18, 41.2], [-9.0, 0.61, 40.48], [-11.86, 0.61, 40.48], [-7.22, 2.18, 40.38], [-5.47, 2.19, 40.39], [-10.43, 2.18, 39.47], [-6.34, 0.61, 39.01], [-12.46, 2.19, 38.33], [-8.39, 2.19, 38.33], [-10.43, 0.61, 37.69], [-6.34, 2.19, 37.14], [-4.93, 0.62, 36.18], [-7.76, 0.61, 36.18], [-11.35, 2.19, 36.18], [-9.51, 2.19, 36.18], [-6.34, 2.19, 35.2], [-10.43, 0.62, 34.69], [-8.39, 2.18, 34.03], [-12.47, 2.19, 34.02], [-6.34, 0.61, 33.4], [-10.43, 2.19, 32.81], [-9.0, 0.61, 31.84], [-11.85, 0.62, 31.81], [-7.3, 2.18, 31.91], [-5.42, 2.18, 31.93], [-10.42, 2.18, 30.89], [-6.34, 0.61, 30.6], [-12.56, 2.2, 29.6], [-8.28, 2.21, 29.57], [-10.41, 0.61, 29.25], [-2.26, 2.18, 41.2], [-0.83, 0.61, 40.48], [-3.7, 0.61, 40.48], [-15.39, -0.96, 40.38], [-13.64, -0.96, 40.39], [-2.26, 2.18, 39.47], [-14.51, -2.53, 39.01], [-4.3, 2.19, 38.33], [-0.23, 2.19, 38.33], [-2.26, 0.61, 37.69], [-14.51, -0.96, 37.14], [-13.1, 3.76, 36.18], [-15.92, -2.53, 36.18], [-3.18, 2.19, 36.18], [-1.34, 2.19, 36.18], [-14.51, -0.96, 35.2], [-2.26, 0.62, 34.69], [-0.22, 2.18, 34.02], [-4.3, 2.19, 34.03], [-14.51, -2.53, 33.37], [-2.26, 2.19, 32.81], [-0.83, 0.61, 31.82], [-3.68, 0.61, 31.85], [-15.45, -0.95, 31.88], [-13.57, -0.95, 31.88], [-2.26, 2.18, 30.88], [-14.51, -2.52, 30.55], [-4.4, 2.2, 29.72], [-0.12, 2.18, 29.61], [-2.32, 0.58, 29.25]], "largest_force_eV_per_A": 0.079}, "notes_on_the_results": {"warnings": ["The Fermi level has reached r²SCAN's own conduction band, whose carriers hold it back, so the barriers are less sure. The edges are read just behind the relaxed atoms."]}, "run_times": ["structure search with the learned potential PET-MAD and D3 (228 atoms): 333 s on 16 vCPUs (Intel Xeon).", "r²SCAN+rVV10 potentials and edges of a bulk crystal in our DFT code (3 atoms): 5 s on 16 vCPUs (AMD EPYC).", "HSE06 band edges of a bulk crystal in our DFT code (3 atoms): 8 s on 16 vCPUs (AMD EPYC).", "r²SCAN+rVV10 relaxation of a slab in our DFT code, 7 runs (108 to 228 atoms): 108 to 3,113 s each on 16 vCPUs (AMD EPYC, Intel Xeon).", "r²SCAN+rVV10 single point of a slab in our DFT code, 3 runs (228 atoms): 329 to 382 s each on 60 vCPUs (AMD EPYC).", "r²SCAN+rVV10 single point of a slab in our DFT code, 4 runs (108 to 120 atoms): 85 to 216 s each on 16 vCPUs (AMD EPYC)."]}